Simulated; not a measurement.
{"series": "Substitutional Ge at the basal ⟨a⟩ edge dislocation in hcp elements", "what_changes": "the host", "about": "These values are gathered from the members' own records, and the series may have further members that aren't given here. A pair of members is compared in the methods that have both. The methods disagree on it if two put it in opposite orders, each by more than any stated margin, and it's otherwise too close to tell if one is within that margin. Signs are counted likewise. A percentage is null where the mean size is within the margin. Agreement between methods doesn't show that they're right.", "quantities": [{"quantity": "the binding energy at the best place found, in eV (positive for attraction)", "methods_and_checks": ["Plane-wave PAW DFT, on periodic arrays of dislocations 1 to 4 nm apart. PBEsol relaxed the structures, or RPBE those of Fe, Co and Ni, and the other methods are single points. This kind of calculation narrowly missed its check against measurements. r²SCAN gave 9 of 13 bindings within a factor of 1.5 (median error 18%), while H in Al, N in Fe, O in Ta and Ag in Al were 36 to 70% too weak. Differences between like cases had 13 of 16 signs right, but a median error of 53%, where 50% was allowed. That covers only the hosts Al, Fe, Ni, Cu, Ag, Ta and W."], "members": [{"member": "Co", "note": "Its record lists doubts.", "RPBE": 0.14, "r²SCAN": -0.1}, {"member": "Ru"}]}]}